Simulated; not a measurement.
{"series": "added HX (2.9 per nm², or 4/7 for each (1×1) cell of the unreconstructed face), on bare α-Al₂O₃(0001)", "what_changes": "the halogen X", "about": "These values are gathered from the members' own records, and the series may have further members that aren't given here. A pair of members is compared in the methods that have both. The methods disagree on it if two put it in opposite orders, each by more than any stated margin, and it's otherwise too close to tell if one is within that margin. Signs are counted likewise. A percentage is null where the mean size is within the margin. Agreement between methods doesn't show that they're right.", "quantities": [{"quantity": "the mean energy of HX(g) → HX(surface, split or whole), in eV", "methods_and_checks": ["r²SCAN+rVV10, on the lowest structures that a search on learned potentials and DFT's relaxations found. A mean or a change counts from the starting surface. RPBE, rev-vdW-DF2 and HSE06 are single points on the r²SCAN+rVV10 structures and lattice, and of those only rev-vdW-DF2 has dispersion. The cell keeps the untreated lattice, so a modified layer can be strained. Energies have no zero-point, thermal or spin–orbit terms, and none is a barrier. These values haven't been checked against measurements."], "members": [{"member": "F", "note": "Back bonds broken in the cell: 8. Added atoms that lie beneath a neighbour, other than H on N, O or a halogen: 1. Atoms other than H, N, O, S and halogens that lie over 1.2 Å from the starting places that they best match: 1 Al (up to 5.6 Å). Still whole: 0 of the 4 HF. New bonds among the surface's own atoms: 7 Al–O.", "r²SCAN+rVV10": -2.79, "RPBE": -2.33, "rev-vdW-DF2": -2.59, "HSE06": -2.54}, {"member": "Cl", "note": "The added atoms lie on the surface, and break none of its back bonds. Still whole: 0 of the 4 HCl. New bonds among the surface's own atoms: 3 Al–O.", "r²SCAN+rVV10": -2.19, "RPBE": -1.74, "rev-vdW-DF2": -2.02, "HSE06": -1.96}, {"member": "Br", "note": "The added atoms lie on the surface, and break none of its back bonds. Still whole: 0 of the 4 HBr. New bonds among the surface's own atoms: 3 Al–O.", "r²SCAN+rVV10": -2.19, "RPBE": -1.71, "rev-vdW-DF2": -2.01, "HSE06": -1.95}], "agreement": {"margin": 0.03, "all methods": {"on_each_member's_sign": {"agree": 3, "disagree": 0}, "on_each_pair's_order": {"agree": 2, "disagree": 0, "too_close_to_tell": 1}}, "RPBE against r²SCAN+rVV10": {"on_each_member's_sign": {"agree": 3, "disagree": 0}, "on_each_pair's_order": {"agree": 2, "disagree": 0, "too_close_to_tell": 1}, "mean_difference": 0.463, "mean_absolute_difference_as_percent_of_the_mean_size": 19.4, "mean_absolute_difference_in_changes_between_members_as_percent_of_their_mean_size": 5.0}, "rev-vdW-DF2 against r²SCAN+rVV10": {"on_each_member's_sign": {"agree": 3, "disagree": 0}, "on_each_pair's_order": {"agree": 2, "disagree": 0, "too_close_to_tell": 1}, "mean_difference": 0.183, "mean_absolute_difference_as_percent_of_the_mean_size": 7.7, "mean_absolute_difference_in_changes_between_members_as_percent_of_their_mean_size": 5.0}, "HSE06 against r²SCAN+rVV10": {"on_each_member's_sign": {"agree": 3, "disagree": 0}, "on_each_pair's_order": {"agree": 2, "disagree": 0, "too_close_to_tell": 1}, "mean_difference": 0.24, "mean_absolute_difference_as_percent_of_the_mean_size": 10.0, "mean_absolute_difference_in_changes_between_members_as_percent_of_their_mean_size": 3.3}}}, {"quantity": "the rise of the vacuum level over the slab's inside, in eV", "methods_and_checks": [{"for": ["F"], "about": "r²SCAN+rVV10, on the lowest structures that a search on learned potentials and DFT's relaxations found. A mean or a change counts from the starting surface. RPBE, rev-vdW-DF2 and HSE06 are single points on the r²SCAN+rVV10 structures and lattice, and of those only rev-vdW-DF2 has dispersion. The cell keeps the untreated lattice, so a modified layer can be strained. Energies have no zero-point, thermal or spin–orbit terms, and none is a barrier. These values haven't been checked against measurements. A rebuilt layer's shift of levels depends on the structure that its search ended in, which all the methods share. In 76 such layers a second search moved it by a mean 22% (0.24 eV) in r²SCAN+rVV10, and by up to 2 eV, with a change of sign. It moved 78 plain overlayers' shifts by a mean 4%, and seven of those by 0.05 to 0.5 eV."}, {"for": ["Cl", "Br"], "about": "r²SCAN+rVV10, on the lowest structures that a search on learned potentials and DFT's relaxations found. A mean or a change counts from the starting surface. RPBE, rev-vdW-DF2 and HSE06 are single points on the r²SCAN+rVV10 structures and lattice, and of those only rev-vdW-DF2 has dispersion. The cell keeps the untreated lattice, so a modified layer can be strained. Energies have no zero-point, thermal or spin–orbit terms, and none is a barrier. These values haven't been checked against measurements."}], "members": [{"member": "F", "r²SCAN+rVV10": -0.03, "RPBE": 0.0, "rev-vdW-DF2": -0.06, "HSE06": 0.02}, {"member": "Cl", "r²SCAN+rVV10": 2.04, "RPBE": 2.02, "rev-vdW-DF2": 1.92, "HSE06": 2.09}, {"member": "Br", "r²SCAN+rVV10": 1.98, "RPBE": 1.94, "rev-vdW-DF2": 1.84, "HSE06": 2.03}], "agreement": {"margin": 0.03, "all methods": {"on_each_member's_sign": {"agree": 2, "disagree": 0, "too_close_to_tell": 1}, "on_each_pair's_order": {"agree": 3, "disagree": 0}}, "RPBE against r²SCAN+rVV10": {"on_each_member's_sign": {"agree": 2, "disagree": 0, "too_close_to_tell": 1}, "on_each_pair's_order": {"agree": 3, "disagree": 0}, "mean_difference": -0.01, "mean_absolute_difference_as_percent_of_the_mean_size": 2.2, "mean_absolute_difference_in_changes_between_members_as_percent_of_their_mean_size": 3.4}, "rev-vdW-DF2 against r²SCAN+rVV10": {"on_each_member's_sign": {"agree": 2, "disagree": 0, "too_close_to_tell": 1}, "on_each_pair's_order": {"agree": 3, "disagree": 0}, "mean_difference": -0.0967, "mean_absolute_difference_as_percent_of_the_mean_size": 7.2, "mean_absolute_difference_in_changes_between_members_as_percent_of_their_mean_size": 5.3}, "HSE06 against r²SCAN+rVV10": {"on_each_member's_sign": {"agree": 2, "disagree": 0, "too_close_to_tell": 1}, "on_each_pair's_order": {"agree": 3, "disagree": 0}, "mean_difference": 0.05, "mean_absolute_difference_as_percent_of_the_mean_size": 3.7, "mean_absolute_difference_in_changes_between_members_as_percent_of_their_mean_size": 0.0}}}, {"quantity": "the energy to take off AlX₃(g), in eV", "methods_and_checks": ["r²SCAN+rVV10. Each value is one local removal from the lowest structure that a search found, with ligands from within 5 Å. What stays behind was only relaxed, so a value is an upper bound, and can jump by several eV between members with the atom that was within reach and how well its hole heals. All the methods share those structures, so their agreement doesn't make such a jump a trend in etching. None has been checked against a measurement. RPBE, rev-vdW-DF2 and HSE06 are single points on the r²SCAN+rVV10 structures and lattice, and of those only rev-vdW-DF2 has dispersion. The cell keeps the untreated lattice, so a modified layer can be strained. Energies have no zero-point, thermal or spin–orbit terms, and none is a barrier."], "members": [{"member": "F", "note": "Bonds cut: 3 Al–O and 7 Al–F. It had none of its 3 ligands, and took 3 from other atoms.", "r²SCAN+rVV10": 8.22, "RPBE": 5.32, "rev-vdW-DF2": 7.2, "HSE06": 7.13}, {"member": "Cl", "note": "Bonds cut: 6 Al–O and 3 Al–Cl. It had none of its 3 ligands, and took 3 from other atoms.", "r²SCAN+rVV10": 7.35, "RPBE": 6.22, "rev-vdW-DF2": 7.1, "HSE06": 6.53}, {"member": "Br", "note": "Bonds cut: 6 Al–O and 3 Al–Br. It had none of its 3 ligands, and took 3 from other atoms.", "r²SCAN+rVV10": 7.36, "RPBE": 6.1, "rev-vdW-DF2": 7.09, "HSE06": 6.44}], "agreement": {"margin": 0.03, "all methods": {"on_each_member's_sign": {"agree": 3, "disagree": 0}, "on_each_pair's_order": {"agree": 0, "disagree": 2, "too_close_to_tell": 1}}, "RPBE against r²SCAN+rVV10": {"on_each_member's_sign": {"agree": 3, "disagree": 0}, "on_each_pair's_order": {"agree": 0, "disagree": 2, "too_close_to_tell": 1}, "mean_difference": -1.76, "mean_absolute_difference_as_percent_of_the_mean_size": 23.1, "mean_absolute_difference_in_changes_between_members_as_percent_of_their_mean_size": 203.4}, "rev-vdW-DF2 against r²SCAN+rVV10": {"on_each_member's_sign": {"agree": 3, "disagree": 0}, "on_each_pair's_order": {"agree": 2, "disagree": 0, "too_close_to_tell": 1}, "mean_difference": -0.513, "mean_absolute_difference_as_percent_of_the_mean_size": 6.7, "mean_absolute_difference_in_changes_between_members_as_percent_of_their_mean_size": 88.5}, "HSE06 against r²SCAN+rVV10": {"on_each_member's_sign": {"agree": 3, "disagree": 0}, "on_each_pair's_order": {"agree": 2, "disagree": 0, "too_close_to_tell": 1}, "mean_difference": -0.943, "mean_absolute_difference_as_percent_of_the_mean_size": 12.3, "mean_absolute_difference_in_changes_between_members_as_percent_of_their_mean_size": 31.0}}}, {"quantity": "the energy to take off H₂O(g), in eV", "methods_and_checks": ["r²SCAN+rVV10. Each value is one local removal from the lowest structure that a search found, with ligands from within 5 Å. What stays behind was only relaxed, so a value is an upper bound, and can jump by several eV between members with the atom that was within reach and how well its hole heals. All the methods share those structures, so their agreement doesn't make such a jump a trend in etching. None has been checked against a measurement. RPBE, rev-vdW-DF2 and HSE06 are single points on the r²SCAN+rVV10 structures and lattice, and of those only rev-vdW-DF2 has dispersion. The cell keeps the untreated lattice, so a modified layer can be strained. Energies have no zero-point, thermal or spin–orbit terms, and none is a barrier."], "members": [{"member": "F", "note": "Bonds cut: 2 Al–O and 1 O–H. It had 1 of its 2 ligands, and took 1 from other atoms.", "r²SCAN+rVV10": 3.39, "RPBE": 2.17, "rev-vdW-DF2": 2.99, "HSE06": 2.97}, {"member": "Cl", "note": "Bonds cut: 3 Al–O and 1 O–H. It had 1 of its 2 ligands, and took 1 from other atoms.", "r²SCAN+rVV10": 2.97, "RPBE": 1.78, "rev-vdW-DF2": 2.62, "HSE06": 2.51}, {"member": "Br", "note": "Bonds cut: 3 Al–O and 2 O–H. It had none of its 2 ligands, and took 2 from other atoms.", "r²SCAN+rVV10": 2.97, "RPBE": 1.65, "rev-vdW-DF2": 2.6, "HSE06": 2.44}], "agreement": {"margin": 0.03, "all methods": {"on_each_member's_sign": {"agree": 3, "disagree": 0}, "on_each_pair's_order": {"agree": 2, "disagree": 0, "too_close_to_tell": 1}}, "RPBE against r²SCAN+rVV10": {"on_each_member's_sign": {"agree": 3, "disagree": 0}, "on_each_pair's_order": {"agree": 2, "disagree": 0, "too_close_to_tell": 1}, "mean_difference": -1.24, "mean_absolute_difference_as_percent_of_the_mean_size": 40.0, "mean_absolute_difference_in_changes_between_members_as_percent_of_their_mean_size": 31.0}, "rev-vdW-DF2 against r²SCAN+rVV10": {"on_each_member's_sign": {"agree": 3, "disagree": 0}, "on_each_pair's_order": {"agree": 2, "disagree": 0, "too_close_to_tell": 1}, "mean_difference": -0.373, "mean_absolute_difference_as_percent_of_the_mean_size": 12.0, "mean_absolute_difference_in_changes_between_members_as_percent_of_their_mean_size": 11.9}, "HSE06 against r²SCAN+rVV10": {"on_each_member's_sign": {"agree": 3, "disagree": 0}, "on_each_pair's_order": {"agree": 2, "disagree": 0, "too_close_to_tell": 1}, "mean_difference": -0.47, "mean_absolute_difference_as_percent_of_the_mean_size": 15.1, "mean_absolute_difference_in_changes_between_members_as_percent_of_their_mean_size": 26.2}}}]}